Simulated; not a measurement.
{"material": "F-43m BN(110) on Pca2₁ ZrO₂(110)", "family": "junctions of semiconductors and insulators", "design": {"substrate": "ZrO2 Pca2_1", "film": "BN F-43m", "fit": 1}, "method": "One abrupt interface between two stoichiometric slabs in vacuum, at 0 K, with the film strained to the substrate. Indices are on the axes of each space group's standard setting. Each crystal was relaxed beforehand in r²SCAN+rVV10 in VASP. The learned potential PET-MAD ranked its faces and endings, and with D3 chose the arrangement, and but for magnetic metals and some other magnets set the film's thinning and inner displacements and each slab's far face, which DFT holds as they are. r²SCAN+rVV10 in our DFT code (PAW, 480 eV, dipole correction) relaxed up to 6 Å on each side of the interface, and the same atoms of each slab alone, for up to three pairs of endings. The values are those of the pair with the highest work of separation less the cost of its two cuts, which is the potential's less what the bare slabs gain in DFT. Band edges are those of the unstrained bulk crystals in HSE06, plus any spin–orbit shift from r²SCAN in VASP, lined up by the atoms' potentials in each slab's middle, and followed to the interface along any field there.", "check_against_measurements": {"summary": "The valence offsets were compared with published measurements on 103 pairs, whatever face was measured, and the conduction offsets on 40, many of them derived from measured gaps. They were 0.91 and 0.93 eV off (root mean square). Half of the valence offsets were within 0.38 eV, but 19 missed by over 1 eV, and the worst by 3.9 eV. Sorted afterwards, those with a face that is said to be made neutral by a partly filled plane, or with a warning of a field, did no better than predicting no change, and those with a gap of over 6 eV were about 1.2 eV off. The work and the dipole are unchecked. About a fifth of the library was added after this comparison: most of its magnets, ordered alloys and semimetals, every crystal of over 24 atoms, and those with Pr, Nd or a noble gas.", "properties": {"valence offset": {"bar": "missed, with a mean error in a change of 0.92 eV, against a bar of 0.35 and 1.76 for predicting no change", "least_change_taken_as_resolved": "0.95 eV"}, "conduction offset": {"bar": "missed, with a mean error in a change of 0.70 eV, against a bar of 0.35 and 1.42 for predicting no change", "least_change_taken_as_resolved": "0.95 eV"}}}, "known_limit": "Our DFT code often warns that a k-mesh, which is shifted off Γ, lacks the crystal's symmetry. For 107 bulk crystals with that warning, the HSE06 gaps were within 0.1 eV of VASP's. Its effect on the slabs is untested.", "warnings": ["Nothing tests how far the two crystals would react in time, or whether this interface could be grown. Other faces, endings or oxygen contents can give very different values."], "substrate": {"formula": "ZrO2", "space_group": "Pca2_1", "lattice_lengths_A": [5.272, 5.064, 5.085], "face": "(110)", "cells_in_the_ending": 1, "outer_planes_before_relaxing": "ZrO₃, Zr at 0.4 Å, O at 0.9 Å, O at 1.3 Å", "on_the_relaxed_bare_face": "each element's outermost atom lies at a depth of 0.0 Å for O and 0.4 Å for Zr", "hse06_gap_eV": 5.5, "r2scan_rvv10_gap_without_spin_orbit_coupling_eV": 4.39, "spin_orbit_coupling_included": true, "bare_ionisation_energy_eV": 6.95, "bare_electron_affinity_eV": 1.45}, "film": {"formula": "BN", "space_group": "F-43m", "lattice_lengths_A": [3.611, 3.611, 3.611], "face": "(110)", "cells_in_the_ending": 1, "outer_planes_before_relaxing": "BN, BN at 1.3 Å, BN at 2.6 Å", "on_the_relaxed_bare_face": "each element's outermost atom lies at a depth of 0.0 Å for N and 0.2 Å for B", "note": "The lattice lengths are the unstrained crystal's, and the bare levels the strained film's.", "hse06_gap_eV": 5.79, "r2scan_rvv10_gap_without_spin_orbit_coupling_eV": 4.96, "spin_orbit_coupling_included": false, "bare_ionisation_energy_eV": 7.98, "bare_electron_affinity_eV": 2.18}, "fit": "4 cells of BN(110) on 1 of ZrO₂(110), with [1-10] along [001], in 37.2 Å² and 148 atoms; the film is strained by +1.2% and −0.4% in the plane and −0.1% along its normal", "values": {"valence_offset_eV": 2.27, "conduction_offset_eV": 2.57, "work_of_separation_J_per_m2": 2.49, "shortest_distance_across_A": 1.53, "interface_dipole_eV": 3.3, "alignment": "staggered (type II), with the lower conduction edge in ZrO₂ and the higher valence edge in BN"}, "standard_errors": {}, "definitions": {"valence_offset_eV": "The film's valence edge less the substrate's.", "conduction_offset_eV": "The film's conduction edge less the substrate's.", "work_of_separation_J_per_m2": "The energy to part the interface into two relaxed slabs, with the film still strained.", "shortest_distance_across_A": "The shortest distance between an atom of the substrate and one of the film.", "interface_dipole_eV": "How far joining raises the film's levels against the substrate's, from where a common vacuum level puts them."}, "search": ["the learned potential PET-MAD, with D3's dispersion, relaxed 32 placings of 2 pairs of endings, and has a work of separation of 2.63 J/m² for this one", "ZrO₂ ends, before relaxing and in one cell of its face, in ZrO₃, Zr at 0.4 Å, O at 0.9 Å, O at 1.3 Å", "BN ends, before relaxing and in one cell of its face, in BN, BN at 1.3 Å, BN at 2.6 Å"], "other_endings": ["in the same DFT with ZrO₂ ending in O, Zr₂O at 0.6 Å, O₂ at 0.9 Å, ZrO₃ at 2.4 Å, which ranks 0.22 J/m² behind: valence offset +2.14 eV, conduction offset +2.43 eV, dipole +3.06 eV and work of separation 2.42 J/m², with a bare ionisation energy of 7.05 eV for ZrO₂ and B–O nearest across (its joined cell's furthest atom, of O, moved 0.73 Å)"], "bonding": "shortest distance across 1.53 Å (B–O, the film's atom first); contacts within 1.17 times their covalent radii and 0.7 Å of both atoms' shortest: B–O 8.1 per nm² at 1.53–1.65 Å, N–Zr 5.4 per nm² at 2.07–2.10 Å, B–Zr 2.7 per nm² at 2.77 Å", "structure": {"cell_A": [[5.085, 0.0, 0.0], [0.0, 7.31, 0.0], [0.0, 0.0, 44.8]], "symbols": "O O O Zr Zr O O Zr Zr O O O O O O Zr Zr O O Zr Zr O O O O O O Zr Zr O O Zr Zr O O O O O O Zr Zr O O Zr Zr O O O O O O Zr Zr O O Zr Zr O O O B N B N B N B N B N B N B N B N B N B N B N B N B N B N B N B N B N B N B N B N B N B N B N B N B N B N B N B N B N B N B N B N B N B N B N B N B N B N B N B N B N B N B N B N", "substrate_atoms": 60, "positions_from_the_learned_potential_A": [[1.22, 3.36, 6.91], [3.44, 0.46, 6.94], [3.85, 3.26, 7.12], [0.04, 4.95, 7.36], [5.02, 1.58, 7.39], [0.86, 6.87, 7.45], [3.31, 5.37, 8.27], [2.55, 3.38, 8.7], [2.57, 7.21, 8.71], [1.28, 1.69, 9.02], [0.77, 4.56, 9.13], [3.85, 1.62, 9.14], [1.26, 6.86, 10.51], [3.26, 3.97, 10.56], [3.81, 6.76, 10.68], [0.03, 1.26, 10.83], [5.07, 5.09, 10.97], [0.71, 3.1, 11.43], [3.25, 1.59, 11.88], [2.55, 6.93, 12.39], [2.55, 3.4, 12.52], [1.27, 5.25, 12.64], [0.71, 0.7, 12.74], [3.81, 5.11, 12.77], [1.27, 3.08, 14.19], [3.25, 0.18, 14.22], [3.81, 2.94, 14.32], [0.01, 4.8, 14.44], [0.01, 1.26, 14.57], [0.71, 6.6, 15.08], [3.25, 5.1, 15.53], [2.55, 3.13, 16.04], [2.55, 6.9, 16.17], [1.27, 1.45, 16.29], [0.71, 4.2, 16.39], [3.81, 1.31, 16.42], [1.27, 6.58, 17.84], [3.25, 3.69, 17.87], [3.81, 6.45, 17.97], [0.01, 0.99, 18.09], [0.01, 4.77, 18.22], [0.71, 2.8, 18.73], [3.25, 1.29, 19.17], [2.53, 6.65, 19.65], [2.55, 3.09, 19.76], [1.3, 4.93, 19.92], [0.74, 0.49, 20.05], [3.82, 4.81, 20.1], [1.3, 2.78, 21.6], [3.28, 7.15, 21.51], [3.86, 2.62, 21.54], [0.03, 4.46, 21.71], [5.07, 0.93, 21.93], [0.73, 6.33, 22.12], [3.57, 4.7, 23.0], [2.6, 2.75, 23.25], [2.41, 6.35, 23.24], [1.21, 1.11, 23.69], [1.22, 4.52, 23.72], [3.69, 1.02, 23.75], [1.14, 0.3, 37.67], [2.41, 6.95, 37.89], [2.41, 5.97, 36.68], [1.14, 5.08, 36.66], [1.14, 4.14, 35.34], [2.41, 6.89, 35.35], [2.41, 5.97, 34.09], [1.14, 5.06, 34.09], [1.14, 0.49, 32.81], [2.41, 6.89, 32.81], [2.41, 5.97, 31.54], [1.14, 5.06, 31.54], [1.14, 4.15, 30.26], [2.41, 6.89, 30.26], [2.41, 5.97, 28.99], [1.14, 5.06, 28.99], [1.14, 4.15, 27.7], [2.41, 6.88, 27.73], [2.4, 5.97, 26.44], [1.14, 5.07, 26.41], [1.1, 4.07, 25.15], [2.42, 6.91, 25.25], [1.14, 3.95, 37.67], [2.41, 3.29, 37.89], [2.41, 2.31, 36.68], [1.14, 1.43, 36.66], [1.14, 0.49, 35.34], [2.41, 3.23, 35.35], [2.41, 2.32, 34.09], [1.14, 1.4, 34.09], [1.14, 4.15, 32.81], [2.41, 3.23, 32.81], [2.41, 2.32, 31.54], [1.14, 1.4, 31.54], [1.14, 0.49, 30.26], [2.41, 3.23, 30.26], [2.41, 2.32, 28.99], [1.14, 1.4, 28.99], [1.13, 0.49, 27.71], [2.41, 3.23, 27.74], [2.41, 2.28, 26.47], [1.14, 1.42, 26.42], [1.11, 0.43, 25.15], [2.42, 3.26, 25.29], [3.68, 0.3, 37.67], [4.95, 6.95, 37.89], [4.95, 5.97, 36.68], [3.68, 5.08, 36.66], [3.68, 4.14, 35.34], [4.95, 6.89, 35.35], [4.95, 5.97, 34.09], [3.68, 5.06, 34.09], [3.68, 0.49, 32.81], [4.95, 6.89, 32.81], [4.95, 5.97, 31.54], [3.68, 5.06, 31.54], [3.68, 4.15, 30.26], [4.95, 6.89, 30.26], [4.95, 5.97, 28.99], [3.68, 5.06, 28.99], [3.69, 4.14, 27.75], [4.96, 6.88, 27.73], [4.97, 5.99, 26.4], [3.68, 5.09, 26.45], [3.7, 3.96, 25.49], [4.97, 6.9, 25.21], [3.68, 3.95, 37.67], [4.95, 3.29, 37.89], [4.95, 2.31, 36.68], [3.68, 1.43, 36.66], [3.68, 0.49, 35.34], [4.95, 3.23, 35.35], [4.95, 2.32, 34.09], [3.68, 1.4, 34.09], [3.68, 4.15, 32.81], [4.95, 3.23, 32.81], [4.95, 2.32, 31.54], [3.68, 1.4, 31.54], [3.68, 0.49, 30.26], [4.95, 3.23, 30.26], [4.95, 2.32, 28.99], [3.68, 1.4, 28.99], [3.69, 0.48, 27.71], [4.95, 3.23, 27.73], [4.95, 2.31, 26.42], [3.69, 1.4, 26.43], [3.74, 0.42, 25.16], [4.91, 3.26, 25.23]], "relaxed_positions_A": [[1.22, 3.36, 6.91], [3.44, 0.46, 6.94], [3.85, 3.26, 7.12], [0.04, 4.95, 7.36], [5.02, 1.58, 7.39], [0.86, 6.87, 7.45], [3.31, 5.37, 8.27], [2.55, 3.38, 8.7], [2.57, 7.21, 8.71], [1.28, 1.69, 9.02], [0.77, 4.56, 9.13], [3.85, 1.62, 9.14], [1.26, 6.86, 10.51], [3.26, 3.97, 10.56], [3.81, 6.76, 10.68], [0.03, 1.26, 10.83], [5.07, 5.09, 10.97], [0.71, 3.1, 11.43], [3.25, 1.59, 11.88], [2.55, 6.93, 12.39], [2.55, 3.4, 12.52], [1.27, 5.25, 12.64], [0.71, 0.7, 12.74], [3.81, 5.11, 12.77], [1.27, 3.08, 14.19], [3.25, 0.18, 14.22], [3.81, 2.94, 14.32], [0.01, 4.8, 14.44], [0.01, 1.26, 14.57], [0.71, 6.6, 15.08], [3.25, 5.1, 15.53], [2.55, 3.13, 16.04], [2.55, 6.9, 16.17], [1.27, 1.45, 16.29], [0.71, 4.2, 16.39], [3.81, 1.31, 16.42], [1.27, 6.58, 17.84], [3.25, 3.69, 17.87], [3.81, 6.45, 17.97], [0.01, 0.99, 18.09], [0.01, 4.77, 18.22], [0.71, 2.8, 18.73], [3.24, 1.29, 19.15], [2.52, 6.66, 19.68], [2.56, 3.08, 19.78], [1.3, 4.92, 19.9], [0.74, 0.5, 20.03], [3.83, 4.81, 20.09], [1.32, 2.78, 21.6], [3.3, 7.14, 21.51], [3.88, 2.6, 21.53], [0.05, 4.46, 21.73], [5.08, 0.93, 21.97], [0.76, 6.33, 22.08], [3.58, 4.69, 22.99], [2.62, 2.73, 23.27], [2.41, 6.33, 23.26], [1.22, 1.1, 23.69], [1.22, 4.52, 23.71], [3.7, 1.01, 23.75], [1.14, 0.28, 37.69], [2.41, 6.93, 37.91], [2.41, 5.95, 36.69], [1.14, 5.06, 36.68], [1.14, 4.12, 35.35], [2.41, 6.87, 35.37], [2.41, 5.95, 34.1], [1.14, 5.04, 34.1], [1.14, 0.47, 32.83], [2.41, 6.87, 32.83], [2.41, 5.95, 31.55], [1.14, 5.04, 31.55], [1.14, 4.13, 30.28], [2.41, 6.87, 30.28], [2.41, 5.95, 29.0], [1.14, 5.04, 29.0], [1.14, 4.12, 27.72], [2.42, 6.87, 27.73], [2.4, 5.95, 26.45], [1.14, 5.04, 26.42], [1.1, 4.06, 25.17], [2.42, 6.89, 25.25], [1.14, 3.94, 37.69], [2.41, 3.28, 37.91], [2.41, 2.29, 36.69], [1.14, 1.41, 36.68], [1.14, 0.47, 35.35], [2.41, 3.21, 35.37], [2.41, 2.3, 34.1], [1.14, 1.39, 34.1], [1.14, 4.13, 32.83], [2.41, 3.21, 32.83], [2.41, 2.3, 31.55], [1.14, 1.39, 31.55], [1.14, 0.47, 30.28], [2.41, 3.21, 30.28], [2.41, 2.3, 29.0], [1.14, 1.39, 29.0], [1.14, 0.46, 27.73], [2.42, 3.21, 27.74], [2.42, 2.26, 26.47], [1.14, 1.4, 26.42], [1.11, 0.41, 25.18], [2.43, 3.24, 25.29], [3.68, 0.28, 37.69], [4.96, 6.93, 37.91], [4.96, 5.95, 36.69], [3.68, 5.06, 36.68], [3.68, 4.12, 35.35], [4.96, 6.87, 35.37], [4.96, 5.95, 34.1], [3.68, 5.04, 34.1], [3.68, 0.47, 32.83], [4.96, 6.87, 32.83], [4.96, 5.95, 31.55], [3.68, 5.04, 31.55], [3.68, 4.13, 30.28], [4.96, 6.87, 30.28], [4.96, 5.95, 29.0], [3.68, 5.04, 29.0], [3.69, 4.12, 27.76], [4.96, 6.86, 27.73], [4.98, 5.96, 26.41], [3.68, 5.07, 26.45], [3.71, 3.95, 25.5], [4.97, 6.87, 25.21], [3.68, 3.94, 37.69], [4.96, 3.28, 37.91], [4.96, 2.29, 36.69], [3.68, 1.41, 36.68], [3.68, 0.47, 35.35], [4.96, 3.21, 35.37], [4.96, 2.3, 34.1], [3.68, 1.39, 34.1], [3.68, 4.13, 32.83], [4.96, 3.21, 32.83], [4.96, 2.3, 31.55], [3.68, 1.39, 31.55], [3.68, 0.47, 30.28], [4.96, 3.21, 30.28], [4.96, 2.3, 29.0], [3.68, 1.39, 29.0], [3.7, 0.46, 27.73], [4.96, 3.21, 27.74], [4.95, 2.28, 26.43], [3.69, 1.38, 26.44], [3.75, 0.4, 25.18], [4.91, 3.24, 25.21]], "largest_force_eV_per_A": 0.21}, "run_times": ["structure search with the learned potential PET-MAD and D3 (148 atoms): 499 s on 16 vCPUs (Intel Xeon).", "r²SCAN+rVV10 potentials and edges of a bulk crystal in our DFT code, 2 runs (2 to 12 atoms): 5 to 8 s each on 16 vCPUs (AMD EPYC, Intel Xeon).", "HSE06 band edges of a bulk crystal in our DFT code, 2 runs (2 to 12 atoms): 6 to 8 s each on 16 vCPUs (AMD EPYC).", "r²SCAN+rVV10 relaxation of a slab in our DFT code, 5 runs (60 to 148 atoms): 33 to 628 s each on 16 vCPUs (AMD EPYC).", "r²SCAN+rVV10 single point of a slab in our DFT code, 5 runs (60 to 148 atoms): 21 to 131 s each on 16 vCPUs (AMD EPYC)."]}